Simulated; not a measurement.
{"material": "I4₁/amd TiO₂(112) on P2₁/c La₂Si₂O₇(011)", "family": "junctions of semiconductors and insulators", "design": {"substrate": "La2Si2O7", "film": "TiO2 I4_1/amd", "fit": 1}, "method": "One abrupt interface between two stoichiometric slabs in vacuum, at 0 K, with the film strained to the substrate. Indices are on the axes of each space group's standard setting. Each crystal was relaxed beforehand in r²SCAN+rVV10 in VASP. The learned potential PET-MAD ranked its faces and endings, and with D3 chose the arrangement, and but for magnetic metals and some other magnets set the film's thinning and inner displacements and each slab's far face, which DFT holds as they are. r²SCAN+rVV10 in our DFT code (PAW, 480 eV, dipole correction) relaxed up to 6 Å on each side of the interface, and the same atoms of each slab alone, for up to three pairs of endings. The values are those of the pair with the highest work of separation less the cost of its two cuts, which is the potential's less what the bare slabs gain in DFT. Band edges are those of the unstrained bulk crystals in HSE06, plus any spin–orbit shift from r²SCAN in VASP, lined up by the atoms' potentials in each slab's middle, and followed to the interface along any field there.", "check_against_measurements": {"summary": "The valence offsets were compared with published measurements on 103 pairs, whatever face was measured, and the conduction offsets on 40, many of them derived from measured gaps. They were 0.91 and 0.93 eV off (root mean square). Half of the valence offsets were within 0.38 eV, but 19 missed by over 1 eV, and the worst by 3.9 eV. Sorted afterwards, those with a face that is said to be made neutral by a partly filled plane, or with a warning of a field, did no better than predicting no change, and those with a gap of over 6 eV were about 1.2 eV off. The work and the dipole are unchecked. About a fifth of the library was added after this comparison: most of its magnets, ordered alloys and semimetals, every crystal of over 24 atoms, and those with Pr, Nd or a noble gas.", "properties": {"valence offset": {"bar": "missed, with a mean error in a change of 0.92 eV, against a bar of 0.35 and 1.76 for predicting no change", "least_change_taken_as_resolved": "0.95 eV"}, "conduction offset": {"bar": "missed, with a mean error in a change of 0.70 eV, against a bar of 0.35 and 1.42 for predicting no change", "least_change_taken_as_resolved": "0.95 eV"}}}, "known_limit": "Our DFT code often warns that a k-mesh, which is shifted off Γ, lacks the crystal's symmetry. For 107 bulk crystals with that warning, the HSE06 gaps were within 0.1 eV of VASP's. Its effect on the slabs is untested.", "warnings": ["Only those faces of La₂Si₂O₇ that have small cells were tried, so it may have one of lower energy.", "Nothing tests how far the two crystals would react in time, or whether this interface could be grown. Other faces, endings or oxygen contents can give very different values."], "caution": "Some of these results are doubtful; see the notes after them.", "substrate": {"formula": "La2Si2O7", "space_group": "P2_1/c", "lattice_lengths_A": [5.424, 8.746, 14.177], "face": "(011)", "cells_in_the_ending": 1, "outer_planes_before_relaxing": "La, La at 0.4 Å, O₂ at 0.9 Å, O₃ at 1.4 Å (the cut goes through a plane of La₂O, and leaves it partly filled, with La)", "on_the_relaxed_bare_face": "each element's outermost atom lies at a depth of 0.0 Å for La, 0.2 Å for O and 1.2 Å for Si", "hse06_gap_eV": 6.95, "r2scan_rvv10_gap_without_spin_orbit_coupling_eV": 5.57, "spin_orbit_coupling_included": true, "bare_ionisation_energy_eV": 5.21, "bare_electron_affinity_eV": -1.74}, "film": {"formula": "TiO2", "space_group": "I4_1/amd", "lattice_lengths_A": [3.785, 3.785, 9.516], "face": "(112)", "cells_in_the_ending": 1, "outer_planes_before_relaxing": "O₂, Ti₂ at 1.0 Å, O₂ at 1.9 Å, O₂ at 2.3 Å", "on_the_relaxed_bare_face": "each element's outermost atom lies at a depth of 0.0 Å for O and 1.0 Å for Ti", "note": "The lattice lengths are the unstrained crystal's, and the bare levels the strained film's.", "hse06_gap_eV": 3.59, "r2scan_rvv10_gap_without_spin_orbit_coupling_eV": 2.48, "spin_orbit_coupling_included": false, "bare_ionisation_energy_eV": 8.76, "bare_electron_affinity_eV": 5.16}, "fit": "3 cells of TiO₂(112) on 1 of La₂Si₂O₇(011), with [11-1] along [100], in 85.6 Å² and 276 atoms; the film is strained by −0.6% and −1.8% in the plane and +1.6% along its normal", "values": {"valence_offset_eV": -2.09, "conduction_offset_eV": -5.44, "work_of_separation_J_per_m2": 0.49, "shortest_distance_across_A": 2.54, "interface_dipole_eV": 1.46, "alignment": "staggered (type II), with the lower conduction edge in TiO₂ and the higher valence edge in La₂Si₂O₇"}, "standard_errors": {}, "definitions": {"valence_offset_eV": "The film's valence edge less the substrate's.", "conduction_offset_eV": "The film's conduction edge less the substrate's.", "work_of_separation_J_per_m2": "The energy to part the interface into two relaxed slabs, with the film still strained.", "shortest_distance_across_A": "The shortest distance between an atom of the substrate and one of the film.", "interface_dipole_eV": "How far joining raises the film's levels against the substrate's, from where a common vacuum level puts them."}, "search": ["the learned potential PET-MAD, with D3's dispersion, relaxed 32 placings, and has a work of separation of 0.76 J/m² for this one", "La₂Si₂O₇ ends, before relaxing and in one cell of its face, in La, La at 0.4 Å, O₂ at 0.9 Å, O₃ at 1.4 Å (the cut goes through a plane of La₂O, and leaves it partly filled, with La)", "TiO₂ ends, before relaxing and in one cell of its face, in O₂, Ti₂ at 1.0 Å, O₂ at 1.9 Å, O₂ at 2.3 Å"], "other_endings": [], "bonding": "shortest distance across 2.54 Å (O–La, the film's atom first); contacts within 1.17 times their covalent radii and 0.7 Å of both atoms' shortest: O–La 5.8 per nm² at 2.54–3.04 Å", "structure": {"cell_A": [[5.424, 0.0, 0.0], [-0.094, 15.782, 0.0], [0.0, 0.0, 56.0]], "symbols": "La La O O O O O La O Si O O Si O Si Si O O O La O O O O La O O O Si Si O Si O O Si O La O O O O O La La La La O O O O O La O Si O O Si O Si Si O O O La O O O O La O O O Si Si O Si O O Si O La O O O O O La La La La O O O O O La O Si O O Si O Si Si O O O La O O O O La O O O Si Si O Si O O Si O La O O O O O La La O O Ti Ti O O O O Ti Ti O O O O Ti Ti O O O O Ti Ti O O O O Ti Ti O O O O Ti Ti O O O O Ti Ti O O O O Ti Ti O O O O Ti Ti O O O O Ti Ti O O O O Ti Ti O O O O Ti Ti O O O O Ti Ti O O O O Ti Ti O O O O Ti Ti O O O O Ti Ti O O O O Ti Ti O O O O Ti Ti O O O O Ti Ti O O O O Ti Ti O O O O Ti Ti O O O O Ti Ti O O O O Ti Ti O O O O Ti Ti O O", "substrate_atoms": 132, "positions_from_the_learned_potential_A": [[4.16, 8.81, 7.32], [4.36, 2.79, 7.52], [2.6, 10.46, 7.53], [-0.06, 10.71, 7.89], [1.25, 2.45, 7.75], [4.0, 0.8, 8.13], [0.51, 7.66, 7.97], [3.93, 12.67, 8.52], [2.92, 4.25, 8.72], [1.4, 10.67, 8.63], [3.04, 7.55, 8.84], [0.16, 4.46, 8.79], [1.49, 3.54, 8.92], [5.3, 14.54, 9.2], [1.48, 7.85, 9.27], [4.06, 15.57, 9.38], [1.75, 12.05, 9.36], [2.79, 14.56, 9.51], [1.4, 9.43, 9.7], [4.2, 5.78, 10.17], [1.45, 2.93, 10.47], [1.0, 6.94, 10.5], [4.53, 12.32, 10.61], [4.27, 0.71, 10.73], [1.28, 13.65, 11.11], [3.96, 10.02, 11.69], [2.75, 4.85, 11.85], [3.74, 7.36, 11.94], [1.52, 3.78, 11.85], [4.14, 11.61, 12.0], [0.16, 4.64, 12.13], [4.21, 0.27, 12.28], [-0.08, 15.01, 12.63], [2.79, 12.22, 12.66], [3.97, 8.76, 12.68], [2.75, 15.26, 12.71], [1.4, 6.82, 12.83], [-0.04, 11.92, 13.0], [1.87, 2.88, 13.14], [4.5, 1.54, 13.24], [5.34, 8.67, 13.57], [2.75, 8.84, 13.78], [4.08, 3.81, 13.97], [1.36, 0.88, 14.13], [4.07, 13.66, 14.4], [1.35, 10.73, 14.56], [2.68, 5.7, 14.75], [0.09, 5.87, 14.96], [0.93, 13.0, 15.3], [3.55, 11.66, 15.39], [0.04, 2.62, 15.54], [4.02, 7.72, 15.7], [2.58, 15.06, 15.83], [1.45, 5.78, 15.86], [2.63, 2.32, 15.87], [-0.01, 15.32, 15.9], [1.21, 14.27, 16.25], [5.3, 9.88, 16.36], [1.28, 2.92, 16.55], [3.94, 10.74, 16.65], [1.74, 7.15, 16.66], [2.71, 9.69, 16.76], [1.45, 4.51, 16.86], [4.11, 0.99, 17.34], [1.22, 13.83, 17.81], [0.89, 2.11, 17.88], [4.54, 7.59, 17.93], [4.11, 11.64, 18.0], [1.32, 8.71, 18.47], [3.98, 5.18, 18.95], [2.71, 0.0, 19.05], [3.69, 2.54, 19.16], [1.39, 14.73, 19.16], [4.15, 6.77, 19.26], [0.03, 15.59, 19.45], [4.12, 11.21, 19.56], [5.34, 10.16, 19.91], [2.79, 7.38, 19.94], [3.97, 3.91, 19.96], [2.75, 10.42, 19.99], [1.4, 1.97, 20.11], [5.38, 7.08, 20.27], [1.78, 13.81, 20.42], [4.4, 12.47, 20.52], [5.34, 3.82, 20.85], [2.75, 3.99, 21.06], [3.98, 14.75, 21.25], [1.26, 11.81, 21.41], [4.07, 8.82, 21.68], [1.35, 5.88, 21.84], [2.68, 0.85, 22.03], [0.09, 1.02, 22.24], [0.93, 8.15, 22.58], [3.55, 6.81, 22.67], [-0.05, 13.55, 22.82], [4.02, 2.88, 22.98], [2.58, 10.21, 23.11], [1.45, 0.95, 23.13], [2.52, 13.28, 23.12], [0.0, 10.46, 23.11], [1.22, 9.42, 23.54], [5.29, 5.08, 23.64], [1.19, 13.87, 23.85], [3.92, 5.93, 23.96], [1.72, 2.36, 23.83], [2.73, 4.83, 23.97], [1.35, 15.48, 24.14], [4.08, 11.86, 24.74], [1.14, 8.96, 25.08], [0.8, 13.14, 25.22], [4.56, 2.47, 25.14], [4.0, 6.86, 25.27], [1.19, 3.95, 25.68], [3.71, 0.36, 26.63], [2.54, 10.9, 26.22], [3.48, 13.5, 26.35], [1.26, 9.91, 26.42], [4.07, 1.99, 26.6], [0.01, 10.93, 26.53], [3.89, 6.24, 26.81], [5.16, 5.23, 26.92], [2.63, 2.59, 27.02], [3.93, 14.68, 27.34], [2.42, 5.59, 26.91], [1.48, 12.69, 27.42], [5.28, 2.25, 27.61], [1.42, 9.06, 27.76], [4.12, 7.32, 27.98], [0.06, 14.62, 27.75], [2.83, 14.6, 28.56], [1.04, 6.95, 28.21], [1.51, 0.77, 28.05], [1.86, 9.12, 48.68], [4.59, 7.93, 48.68], [0.36, 9.0, 47.69], [3.07, 8.06, 47.7], [1.21, 7.83, 46.68], [3.91, 9.23, 46.68], [3.26, 11.81, 46.42], [0.56, 10.51, 46.41], [1.61, 11.77, 45.37], [4.32, 10.56, 45.38], [2.6, 10.51, 44.39], [5.31, 11.82, 44.39], [4.67, 9.2, 44.01], [1.96, 7.87, 44.01], [2.97, 9.22, 43.02], [0.26, 7.86, 43.03], [3.97, 7.89, 42.03], [1.26, 9.17, 42.03], [0.54, 11.81, 41.65], [3.26, 10.54, 41.65], [4.26, 11.85, 40.65], [1.54, 10.49, 40.66], [5.26, 10.52, 39.67], [2.54, 11.8, 39.66], [1.86, 9.18, 39.28], [4.58, 7.9, 39.28], [0.16, 9.22, 38.28], [2.86, 7.86, 38.29], [1.16, 7.89, 37.3], [3.86, 9.17, 37.29], [3.15, 11.81, 36.91], [0.44, 10.54, 36.91], [1.44, 11.85, 35.91], [4.15, 10.49, 35.92], [2.45, 10.49, 34.9], [5.15, 11.87, 34.93], [4.52, 9.23, 34.48], [1.84, 7.88, 34.48], [2.78, 9.19, 33.5], [0.09, 7.95, 33.58], [3.91, 8.0, 32.38], [1.16, 9.09, 32.39], [0.43, 11.76, 32.32], [3.13, 10.56, 32.23], [3.94, 11.72, 31.17], [1.23, 10.68, 31.18], [5.16, 10.76, 30.14], [2.41, 11.77, 30.17], [1.9, 3.86, 48.68], [4.62, 2.67, 48.68], [0.39, 3.74, 47.69], [3.1, 2.8, 47.7], [1.24, 2.57, 46.68], [3.94, 3.97, 46.68], [3.3, 6.55, 46.42], [0.59, 5.25, 46.41], [1.65, 6.5, 45.37], [4.36, 5.3, 45.38], [2.64, 5.25, 44.39], [5.34, 6.56, 44.39], [4.7, 3.94, 44.01], [1.99, 2.61, 44.01], [3.0, 3.96, 43.02], [0.29, 2.6, 43.03], [4.0, 2.63, 42.03], [1.29, 3.9, 42.03], [0.57, 6.55, 41.65], [3.29, 5.27, 41.65], [4.29, 6.59, 40.65], [1.58, 5.23, 40.66], [5.29, 5.26, 39.67], [2.58, 6.54, 39.66], [1.89, 3.92, 39.28], [4.61, 2.64, 39.28], [0.19, 3.96, 38.28], [2.9, 2.6, 38.29], [1.19, 2.63, 37.3], [3.89, 3.9, 37.29], [3.18, 6.55, 36.91], [0.48, 5.27, 36.91], [1.48, 6.59, 35.91], [4.18, 5.23, 35.92], [2.48, 5.21, 34.91], [5.17, 6.64, 34.99], [4.6, 3.98, 34.5], [1.9, 2.61, 34.52], [2.88, 3.9, 33.57], [0.15, 2.66, 33.61], [4.0, 2.72, 32.43], [1.25, 3.77, 32.43], [0.38, 6.42, 32.47], [3.19, 5.3, 32.31], [3.99, 6.46, 31.23], [1.28, 5.38, 31.4], [5.28, 5.5, 30.23], [2.4, 6.48, 30.32], [1.83, 14.38, 48.68], [4.55, 13.19, 48.68], [0.33, 14.26, 47.69], [3.04, 13.32, 47.7], [1.18, 13.09, 46.68], [3.88, 14.49, 46.68], [3.33, 1.29, 46.42], [0.53, 15.77, 46.41], [1.68, 1.24, 45.37], [4.39, 0.04, 45.38], [2.57, 15.77, 44.39], [5.37, 1.3, 44.39], [4.64, 14.46, 44.01], [1.93, 13.13, 44.01], [2.94, 14.48, 43.02], [0.23, 13.12, 43.03], [3.94, 13.15, 42.03], [1.22, 14.43, 42.03], [0.6, 1.29, 41.65], [3.32, 0.01, 41.65], [4.32, 1.33, 40.65], [1.51, 15.75, 40.66], [5.32, 0.0, 39.67], [2.61, 1.27, 39.66], [1.83, 14.44, 39.28], [4.55, 13.17, 39.28], [0.13, 14.48, 38.28], [2.83, 13.12, 38.29], [1.13, 13.15, 37.3], [3.83, 14.43, 37.29], [3.21, 1.29, 36.91], [0.51, 0.01, 36.91], [1.51, 1.33, 35.91], [4.12, 15.75, 35.92], [2.43, 15.75, 34.91], [5.2, 1.38, 34.98], [4.53, 14.48, 34.5], [1.82, 13.13, 34.51], [2.81, 14.4, 33.57], [0.08, 13.15, 33.55], [3.88, 13.23, 32.43], [1.19, 14.35, 32.43], [0.52, 1.18, 32.47], [3.3, 0.02, 32.28], [4.13, 1.21, 31.25], [1.43, 0.16, 31.39], [0.01, 0.32, 30.21], [2.57, 1.33, 30.31]], "relaxed_positions_A": [[4.16, 8.81, 7.32], [4.36, 2.79, 7.52], [2.6, 10.46, 7.53], [-0.06, 10.71, 7.89], [1.25, 2.45, 7.75], [4.0, 0.8, 8.13], [0.51, 7.66, 7.97], [3.93, 12.67, 8.52], [2.92, 4.25, 8.72], [1.4, 10.67, 8.63], [3.04, 7.55, 8.84], [0.16, 4.46, 8.79], [1.49, 3.54, 8.92], [5.3, 14.54, 9.2], [1.48, 7.85, 9.27], [4.06, 15.57, 9.38], [1.75, 12.05, 9.36], [2.79, 14.56, 9.51], [1.4, 9.43, 9.7], [4.2, 5.78, 10.17], [1.45, 2.93, 10.47], [1.0, 6.94, 10.5], [4.53, 12.32, 10.61], [4.27, 0.71, 10.73], [1.28, 13.65, 11.11], [3.96, 10.02, 11.69], [2.75, 4.85, 11.85], [3.74, 7.36, 11.94], [1.52, 3.78, 11.85], [4.14, 11.61, 12.0], [0.16, 4.64, 12.13], [4.21, 0.27, 12.28], [-0.08, 15.01, 12.63], [2.79, 12.22, 12.66], [3.97, 8.76, 12.68], [2.75, 15.26, 12.71], [1.4, 6.82, 12.83], [-0.04, 11.92, 13.0], [1.87, 2.88, 13.14], [4.5, 1.54, 13.24], [5.34, 8.67, 13.57], [2.75, 8.84, 13.78], [4.08, 3.81, 13.97], [1.36, 0.88, 14.13], [4.07, 13.66, 14.4], [1.35, 10.73, 14.56], [2.68, 5.7, 14.75], [0.09, 5.87, 14.96], [0.93, 13.0, 15.3], [3.55, 11.66, 15.39], [0.04, 2.62, 15.54], [4.02, 7.72, 15.7], [2.58, 15.06, 15.83], [1.45, 5.78, 15.86], [2.63, 2.32, 15.87], [-0.01, 15.32, 15.9], [1.21, 14.27, 16.25], [5.3, 9.88, 16.36], [1.28, 2.92, 16.55], [3.94, 10.74, 16.65], [1.74, 7.15, 16.66], [2.71, 9.69, 16.76], [1.45, 4.51, 16.86], [4.11, 0.99, 17.34], [1.22, 13.83, 17.81], [0.89, 2.11, 17.88], [4.54, 7.59, 17.93], [4.11, 11.64, 18.0], [1.32, 8.71, 18.47], [3.98, 5.18, 18.95], [2.71, 0.0, 19.05], [3.69, 2.54, 19.16], [1.39, 14.73, 19.16], [4.15, 6.77, 19.26], [0.03, 15.59, 19.45], [4.12, 11.21, 19.56], [5.34, 10.16, 19.91], [2.79, 7.38, 19.94], [3.97, 3.91, 19.96], [2.75, 10.42, 19.99], [1.4, 1.97, 20.11], [5.38, 7.08, 20.27], [1.78, 13.81, 20.42], [4.4, 12.47, 20.52], [5.34, 3.82, 20.85], [2.75, 3.99, 21.06], [3.98, 14.75, 21.25], [1.26, 11.81, 21.41], [4.07, 8.82, 21.68], [1.35, 5.88, 21.84], [2.68, 0.85, 22.03], [0.09, 1.02, 22.24], [0.93, 8.15, 22.58], [3.55, 6.81, 22.67], [-0.05, 13.55, 22.82], [4.02, 2.88, 22.98], [2.58, 10.21, 23.11], [1.45, 0.95, 23.12], [2.51, 13.28, 23.18], [0.0, 10.46, 23.19], [1.22, 9.41, 23.55], [5.29, 5.08, 23.69], [1.16, 13.89, 23.86], [3.92, 5.94, 23.96], [1.73, 2.35, 23.86], [2.73, 4.84, 24.0], [1.34, 15.49, 24.16], [4.04, 11.89, 24.64], [1.19, 8.9, 25.1], [0.75, 13.18, 25.24], [4.58, 2.49, 25.25], [3.99, 6.87, 25.3], [1.19, 3.97, 25.61], [3.68, 0.35, 26.66], [2.52, 10.91, 26.21], [3.42, 13.48, 26.4], [1.26, 9.89, 26.41], [4.01, 2.0, 26.67], [-0.01, 10.9, 26.49], [3.9, 6.24, 26.83], [5.19, 5.27, 26.95], [2.55, 2.57, 27.04], [3.85, 14.67, 27.4], [2.46, 5.55, 26.97], [1.41, 12.69, 27.4], [5.12, 2.22, 27.82], [1.4, 9.11, 27.8], [4.11, 7.32, 28.03], [-0.03, 14.57, 27.84], [2.74, 14.62, 28.61], [1.07, 6.96, 28.15], [1.42, 0.76, 27.95], [1.91, 9.13, 48.61], [4.63, 7.93, 48.61], [0.4, 9.0, 47.62], [3.11, 8.06, 47.63], [1.25, 7.83, 46.6], [3.95, 9.24, 46.61], [3.31, 11.81, 46.35], [0.6, 10.52, 46.34], [1.66, 11.77, 45.3], [4.37, 10.57, 45.31], [2.65, 10.51, 44.32], [5.35, 11.82, 44.32], [4.71, 9.2, 43.94], [2.0, 7.87, 43.94], [3.01, 9.22, 42.95], [0.3, 7.86, 42.96], [4.01, 7.9, 41.96], [1.3, 9.17, 41.96], [0.58, 11.81, 41.58], [3.3, 10.54, 41.58], [4.3, 11.85, 40.58], [1.59, 10.49, 40.59], [5.3, 10.53, 39.59], [2.59, 11.8, 39.59], [1.9, 9.18, 39.21], [4.62, 7.91, 39.21], [0.2, 9.22, 38.21], [2.91, 7.86, 38.22], [1.2, 7.9, 37.23], [3.9, 9.17, 37.22], [3.19, 11.81, 36.84], [0.49, 10.54, 36.84], [1.49, 11.85, 35.84], [4.19, 10.49, 35.85], [2.48, 10.51, 34.84], [5.19, 11.85, 34.88], [4.53, 9.22, 34.44], [1.84, 7.91, 34.44], [2.8, 9.2, 33.43], [0.1, 7.93, 33.51], [3.9, 7.99, 32.35], [1.16, 9.09, 32.33], [0.46, 11.75, 32.26], [3.15, 10.56, 32.16], [3.94, 11.75, 31.1], [1.24, 10.67, 31.09], [5.16, 10.78, 30.09], [2.4, 11.79, 30.12], [1.94, 3.87, 48.61], [4.66, 2.67, 48.61], [0.43, 3.74, 47.62], [3.14, 2.8, 47.63], [1.28, 2.57, 46.6], [3.98, 3.98, 46.61], [3.34, 6.55, 46.35], [0.64, 5.26, 46.34], [1.69, 6.51, 45.3], [4.4, 5.3, 45.31], [2.68, 5.25, 44.32], [5.38, 6.56, 44.32], [4.74, 3.94, 43.94], [2.04, 2.61, 43.94], [3.05, 3.96, 42.95], [0.33, 2.6, 42.96], [4.05, 2.64, 41.96], [1.33, 3.91, 41.96], [0.62, 6.55, 41.58], [3.33, 5.28, 41.58], [4.33, 6.59, 40.58], [1.62, 5.23, 40.59], [5.33, 5.27, 39.59], [2.62, 6.54, 39.59], [1.93, 3.92, 39.21], [4.65, 2.65, 39.21], [0.23, 3.96, 38.21], [2.94, 2.6, 38.22], [1.23, 2.64, 37.23], [3.94, 3.91, 37.22], [3.22, 6.55, 36.84], [0.52, 5.28, 36.84], [1.52, 6.59, 35.84], [4.23, 5.23, 35.85], [2.52, 5.25, 34.84], [5.2, 6.63, 34.92], [4.6, 3.96, 34.46], [1.91, 2.64, 34.48], [2.89, 3.91, 33.48], [0.16, 2.64, 33.53], [3.98, 2.7, 32.39], [1.24, 3.8, 32.39], [0.39, 6.43, 32.39], [3.21, 5.28, 32.19], [3.98, 6.48, 31.12], [1.27, 5.38, 31.3], [5.26, 5.48, 30.17], [2.35, 6.56, 30.3], [1.88, 14.39, 48.61], [4.6, 13.2, 48.61], [0.37, 14.26, 47.62], [3.08, 13.32, 47.63], [1.22, 13.09, 46.6], [3.92, 14.5, 46.61], [3.37, 1.29, 46.35], [0.57, 15.78, 46.34], [1.72, 1.25, 45.3], [4.43, 0.04, 45.31], [2.62, 15.77, 44.32], [5.41, 1.3, 44.32], [4.68, 14.46, 43.94], [1.97, 13.13, 43.94], [2.98, 14.48, 42.95], [0.27, 13.12, 42.96], [3.98, 13.16, 41.96], [1.27, 14.43, 41.96], [0.65, 1.29, 41.58], [3.37, 0.02, 41.58], [4.37, 1.33, 40.58], [1.56, 15.75, 40.59], [5.37, 0.01, 39.59], [2.65, 1.28, 39.59], [1.87, 14.44, 39.21], [4.59, 13.17, 39.21], [0.17, 14.48, 38.21], [2.87, 13.12, 38.22], [1.17, 13.16, 37.23], [3.87, 14.43, 37.22], [3.25, 1.29, 36.84], [0.55, 0.02, 36.84], [1.55, 1.33, 35.84], [4.16, 15.75, 35.85], [2.46, 15.77, 34.85], [5.24, 1.36, 34.91], [4.54, 14.46, 34.45], [1.83, 13.15, 34.47], [2.82, 14.42, 33.49], [0.1, 13.14, 33.48], [3.89, 13.22, 32.39], [1.19, 14.35, 32.39], [0.55, 1.19, 32.37], [3.31, 0.02, 32.2], [4.13, 1.21, 31.15], [1.44, 0.14, 31.28], [-0.01, 0.25, 30.17], [2.55, 1.33, 30.25]], "largest_force_eV_per_A": 0.039}, "notes_on_the_results": {"warnings": ["Alone, the slab of La₂Si₂O₇ has states deep in its gap, as a face that isn't fully reconstructed does. Its bare levels, the dipole and the work may therefore be far from a real surface's, and so may the line-up where the crystals hardly bond.", "The slab of TiO₂ carries a field, by which its levels are put 0.18 eV lower at the interface than in its middle. The values are less sure for that.", "The joined cell has next to no gap in r²SCAN, so the offsets depend on how the states there are filled.", "The joined cell has rearranged, moving an atom of La in La₂Si₂O₇ by 1.2 Å, and another search could end elsewhere."]}, "run_times": ["structure search with the learned potential PET-MAD and D3 (276 atoms): 950 s on 16 vCPUs (AMD EPYC).", "r²SCAN+rVV10 potentials and edges of a bulk crystal in our DFT code, 2 runs (6 to 44 atoms): 7 to 11 s each on 16 vCPUs (AMD EPYC, Intel Xeon).", "HSE06 band edges of a bulk crystal in our DFT code (44 atoms): 19 s on 60 vCPUs (AMD EPYC).", "HSE06 band edges of a bulk crystal in our DFT code (6 atoms): 8 s on 16 vCPUs (AMD EPYC).", "r²SCAN+rVV10 relaxation of a slab in our DFT code, 3 runs (132 to 276 atoms): 129 to 1,841 s each on 16 vCPUs (AMD EPYC).", "r²SCAN+rVV10 single point of a slab in our DFT code, 3 runs (132 to 276 atoms): 67 to 491 s each on 16 vCPUs (AMD EPYC)."]}